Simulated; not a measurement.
{"material": "P-4m2 AlGaAs₂(112) [zincblende (110)] on R3c BiFeO₃(11-20)", "family": "junctions of semiconductors and insulators", "design": {"substrate": "BiFeO3", "film": "AlGaAs2", "fit": 1}, "method": "One abrupt interface between two stoichiometric slabs in vacuum, at 0 K, with the film strained to the substrate. Indices are on the axes of each space group's standard setting. Each crystal was relaxed beforehand in r²SCAN+rVV10 in VASP. The learned potential PET-MAD ranked its faces and endings, and with D3 chose the arrangement, and but for magnetic metals and some other magnets set the film's thinning and inner displacements and each slab's far face, which DFT holds as they are. r²SCAN+rVV10 in our DFT code (PAW, 480 eV, dipole correction) relaxed up to 6 Å on each side of the interface, and the same atoms of each slab alone, for up to three pairs of endings. The values are those of the pair with the highest work of separation less the cost of its two cuts, which is the potential's less what the bare slabs gain in DFT. Band edges are those of the unstrained bulk crystals in HSE06, plus any spin–orbit shift from r²SCAN in VASP, lined up by the atoms' potentials in each slab's middle, and followed to the interface along any field there.", "check_against_measurements": {"summary": "The valence offsets were compared with published measurements on 103 pairs, whatever face was measured, and the conduction offsets on 40, many of them derived from measured gaps. They were 0.91 and 0.93 eV off (root mean square). Half of the valence offsets were within 0.38 eV, but 19 missed by over 1 eV, and the worst by 3.9 eV. Sorted afterwards, those with a face that is said to be made neutral by a partly filled plane, or with a warning of a field, did no better than predicting no change, and those with a gap of over 6 eV were about 1.2 eV off. The work and the dipole are unchecked. About a fifth of the library was added after this comparison: most of its magnets, ordered alloys and semimetals, every crystal of over 24 atoms, and those with Pr, Nd or a noble gas.", "properties": {"valence offset": {"bar": "missed, with a mean error in a change of 0.92 eV, against a bar of 0.35 and 1.76 for predicting no change", "least_change_taken_as_resolved": "0.95 eV"}, "conduction offset": {"bar": "missed, with a mean error in a change of 0.70 eV, against a bar of 0.35 and 1.42 for predicting no change", "least_change_taken_as_resolved": "0.95 eV"}}}, "known_limit": "Our DFT code often warns that a k-mesh, which is shifted off Γ, lacks the crystal's symmetry. For 107 bulk crystals with that warning, the HSE06 gaps were within 0.1 eV of VASP's. Its effect on the slabs is untested.", "warnings": ["HSE06 can miss a magnet's gap by over 1 eV. It makes those of iron(III)'s and chromium(III)'s oxides too wide, and those of manganese(II)'s compounds too narrow.", "AlGaAs₂ is a small ordered cell, which stands for a crystal whose mixed atoms are usually disordered. Its gap and band edges may differ from a random one's by a few tenths of an eV.", "Nothing tests how far the two crystals would react in time, or whether this interface could be grown. Other faces, endings or oxygen contents can give very different values."], "caution": "Some of these results are doubtful; see the notes after them.", "substrate": {"formula": "BiFeO3", "space_group": "R3c", "lattice_lengths_A": [5.558, 5.558, 13.717], "face": "(11-20)", "cells_in_the_ending": 1, "outer_planes_before_relaxing": "O, O at 0.4 Å, O at 1.3 Å, Bi₂Fe₂ at 1.7 Å (the cut goes through a plane of O₂, and leaves it partly filled, with O)", "on_the_relaxed_bare_face": "each element's outermost atom lies at a depth of 0.0 Å for O, 0.9 Å for Bi and 1.2 Å for Fe", "space_group_note": "The group is that without the spins. The cell was relaxed in a magnetic order of lower symmetry.", "hse06_gap_eV": 3.38, "r2scan_rvv10_gap_without_spin_orbit_coupling_eV": 1.89, "spin_orbit_coupling_included": false, "bare_ionisation_energy_eV": 7.25, "bare_electron_affinity_eV": 3.87}, "film": {"formula": "AlGaAs2", "space_group": "P-4m2", "lattice_lengths_A": [3.996, 3.996, 5.672], "face": "(112)", "cells_in_the_ending": 1, "outer_planes_before_relaxing": "AlGaAs₂, AlGaAs₂ at 2.0 Å", "on_the_relaxed_bare_face": "each element's outermost atom lies at a depth of 0.0 Å for As, 0.7 Å for Al and 0.7 Å for Ga", "note": "The lattice lengths are the unstrained crystal's, and the bare levels the strained film's.", "hse06_gap_eV": 1.75, "r2scan_rvv10_gap_without_spin_orbit_coupling_eV": 1.46, "spin_orbit_coupling_included": true, "bare_ionisation_energy_eV": 5.41, "bare_electron_affinity_eV": 3.66}, "fit": "1 cell of AlGaAs₂(112) on 1 of BiFeO₃(11-20), with [1-10] along [1-10-1], in 44.0 Å² and 114 atoms; the film is strained by −0.9% and −1.8% in the plane and +0.9% along its normal", "values": {"valence_offset_eV": 2.08, "conduction_offset_eV": 0.45, "work_of_separation_J_per_m2": 1.7, "shortest_distance_across_A": 1.75, "interface_dipole_eV": 0.24, "alignment": "staggered (type II), with the lower conduction edge in BiFeO₃ and the higher valence edge in AlGaAs₂"}, "standard_errors": {"work_of_separation_J_per_m2": 0.02, "interface_dipole_eV": 0.1, "shortest_distance_across_A": 0.01}, "definitions": {"valence_offset_eV": "The film's valence edge less the substrate's.", "conduction_offset_eV": "The film's conduction edge less the substrate's.", "work_of_separation_J_per_m2": "The energy to part the interface into two relaxed slabs, with the film still strained.", "shortest_distance_across_A": "The shortest distance between an atom of the substrate and one of the film.", "interface_dipole_eV": "How far joining raises the film's levels against the substrate's, from where a common vacuum level puts them.", "standard_errors": "Rough allowances for tied endings, a field in a slab, charge in r²SCAN's bands or a semimetal's gap on the k-mesh. They aren't statistical, and leave out the method's own error."}, "search": ["the learned potential PET-MAD, with D3's dispersion, relaxed 48 placings of 3 pairs of endings, and has a work of separation of 1.68 J/m² for this one", "BiFeO₃ ends, before relaxing and in one cell of its face, in O, O at 0.4 Å, O at 1.3 Å, Bi₂Fe₂ at 1.7 Å (the cut goes through a plane of O₂, and leaves it partly filled, with O)", "AlGaAs₂ ends, before relaxing and in one cell of its face, in AlGaAs₂, AlGaAs₂ at 2.0 Å", "AlGaAs₂'s indices are on its ordered cell's axes, and its (112) is the (110) face of its parent zincblende", "the potential has no spin, and was given Ga in place of Fe"], "other_endings": ["in the same DFT with BiFeO₃ ending in O₂, O at 0.9 Å, Bi₂Fe₂ at 1.3 Å, O at 1.7 Å (the cut goes through a plane of O₃, and leaves it partly filled, with O₂), which ranks 0.03 J/m² behind: valence offset +2.07 eV, conduction offset +0.44 eV, dipole +0.05 eV and work of separation 1.66 J/m², with a bare ionisation energy of 7.44 eV for BiFeO₃ and Al–O nearest across (its joined cell's furthest atom, of O, moved 2.67 Å; less sure, for a rearranged joined cell and a rearranged bare slab)", "in the same DFT with BiFeO₃ ending in O, O at 0.4 Å, O at 1.1 Å, Bi₂Fe₂ at 1.5 Å (the cut goes through a plane of O₃, and leaves it partly filled, with O), which ranks 0.09 J/m² behind: valence offset +1.80 eV, conduction offset +0.17 eV, dipole −0.10 eV and work of separation 1.63 J/m², with a bare ionisation energy of 7.32 eV for BiFeO₃ and Al–O nearest across (its joined cell's furthest atom, of Bi, moved 0.66 Å)", "another pair of endings ties with the first, in this ranking or in the potential's alone, so its values could have come first"], "bonding": "shortest distance across 1.75 Å (Al–O, the film's atom first); contacts within 1.17 times their covalent radii and 0.7 Å of both atoms' shortest: Al–O 2.3 per nm² at 1.75 Å, Ga–O 2.3 per nm² at 1.87 Å, As–Bi 4.5 per nm² at 2.82–2.90 Å", "magnetism": ["bulk BiFeO₃ is antiferromagnetic, with 4.0 µB on Fe, which came lowest from 6 collinear starts in VASP's r²SCAN before it was relaxed, by 89 meV for each magnetic atom; longer and non-collinear orders weren't tried, and the real crystal's may differ", "in our DFT code's spheres, which differ from VASP's, its magnetic atoms nearest the interface have 3.6 µB on Fe, against 3.5 to 3.6 µB on Fe at the bare face; inside the slab they have 3.6 to 3.7 µB on Fe", "BiFeO₃'s cells are counted as magnetic ones, and its slab's moments needn't cancel", "BiFeO₃'s edges leave out spin–orbit coupling", "with spins started as in the bulk, the joined cell has 0.0 µB, and its parts 0.0"], "moments_of_the_structures_atoms_bohr_magnetons": [0.14, -0.21, -0.03, 0.0, -0.0, 3.59, -3.48, 0.12, 0.01, 0.09, -0.07, -0.08, -0.06, 0.0, 0.0, 3.72, -3.72, 0.06, 0.08, 0.07, -0.09, -0.07, -0.06, 0.0, 0.0, 3.72, -3.74, 0.07, 0.06, 0.07, -0.06, -0.07, -0.06, -0.0, 0.0, 3.74, -3.74, 0.06, 0.06, 0.07, -0.06, -0.06, -0.05, -0.0, 0.0, 3.72, -3.65, 0.06, 0.05, 0.08, -0.08, -0.09, -0.03, -0.0, 0.0, 3.71, -3.73, 0.03, 0.11, 0.02, -0.12, -0.03, 0.0, 0.0, 0.0, 3.63, -3.57, 0.02, 0.15, -0.17, 0.0, 0.0, -0.0, 0.0, -0.0, 0.0, 0.0, 0.0, 0.0, -0.0, 0.0, 0.0, 0.0, 0.0, 0.0, -0.0, 0.0, 0.0, -0.0, 0.0, -0.0, 0.0, 0.0, 0.0, 0.0, -0.0, 0.0, 0.0, 0.0, 0.0, 0.0, -0.0, 0.0, 0.0, -0.0, 0.0, -0.0, 0.0, 0.0, 0.0, 0.0, -0.0, 0.0, 0.0], "structure": {"cell_A": [[5.586, 0.0, 0.0], [0.056, 7.88, 0.0], [0.0, 0.0, 56.0]], "symbols": "O O O Bi Bi Fe Fe O O O O O O Bi Bi Fe Fe O O O O O O Bi Bi Fe Fe O O O O O O Bi Bi Fe Fe O O O O O O Bi Bi Fe Fe O O O O O O Bi Bi Fe Fe O O O O O O Bi Bi Fe Fe O O O As Ga Al As As Ga Al As As Ga Al As As Ga Al As As Ga Al As As Ga Al As As Ga Al As As Ga Al As As Ga Al As As Ga Al As As Ga Al As", "substrate_atoms": 70, "positions_from_the_learned_potential_A": [[4.06, 2.03, 7.7], [4.91, 6.39, 7.53], [0.68, 3.94, 8.17], [2.9, 3.82, 8.65], [3.66, 0.0, 8.41], [0.04, 2.31, 8.84], [0.36, 5.73, 8.85], [0.05, 0.49, 9.19], [2.01, 5.81, 9.78], [4.42, 2.89, 10.18], [1.8, 2.57, 10.06], [4.82, 5.99, 10.39], [3.38, 0.29, 11.07], [5.58, 0.07, 11.51], [5.56, 4.09, 11.65], [3.05, 6.15, 11.4], [3.07, 2.18, 11.47], [3.35, 4.31, 11.97], [4.87, 2.12, 12.66], [1.76, 6.57, 12.77], [4.55, 6.59, 13.0], [2.11, 2.11, 13.15], [0.61, 4.24, 13.89], [2.86, 3.97, 14.27], [2.83, 0.03, 14.27], [0.33, 2.19, 14.27], [0.36, 6.13, 14.27], [0.58, 0.3, 14.65], [2.14, 6.05, 15.39], [4.52, 2.65, 15.54], [1.73, 2.65, 15.78], [4.93, 6.05, 15.92], [3.37, 0.3, 16.66], [0.04, 0.03, 17.05], [0.07, 3.97, 17.05], [3.15, 6.13, 17.05], [3.13, 2.19, 17.05], [3.4, 4.24, 17.43], [4.9, 2.11, 18.17], [1.76, 6.59, 18.32], [4.55, 6.59, 18.56], [2.11, 2.11, 18.7], [0.61, 4.24, 19.44], [2.86, 3.97, 19.83], [2.83, 0.03, 19.83], [0.33, 2.19, 19.83], [0.36, 6.13, 19.83], [0.58, 0.3, 20.21], [2.14, 6.05, 20.95], [4.52, 2.6, 21.06], [1.74, 2.58, 21.38], [4.81, 6.07, 21.3], [3.38, 0.28, 22.4], [0.03, 0.09, 22.53], [0.06, 4.06, 22.45], [3.23, 6.11, 22.61], [3.15, 2.23, 22.64], [3.41, 4.19, 22.9], [4.99, 2.14, 23.54], [2.26, 6.17, 24.43], [4.83, 6.32, 23.75], [2.33, 2.16, 24.48], [0.77, 4.15, 24.96], [3.01, 4.18, 25.41], [2.99, 0.18, 25.59], [0.42, 2.17, 25.1], [0.41, 6.14, 25.15], [0.78, 0.24, 25.13], [4.84, 2.22, 26.54], [4.83, 6.13, 26.58], [1.84, 0.2, 48.47], [0.66, 2.16, 47.76], [0.69, 6.12, 47.78], [1.84, 4.13, 48.46], [4.47, 6.1, 46.18], [3.0, 0.19, 46.29], [3.02, 4.15, 46.31], [4.43, 2.17, 46.17], [1.7, 4.12, 44.21], [0.28, 6.1, 44.16], [0.24, 2.17, 44.16], [1.65, 0.2, 44.2], [4.44, 2.14, 42.16], [3.05, 4.13, 42.17], [3.0, 0.19, 42.17], [4.47, 6.11, 42.17], [1.63, 0.18, 40.15], [0.24, 2.17, 40.15], [0.25, 6.11, 40.15], [1.66, 4.15, 40.15], [4.47, 6.1, 38.13], [3.02, 0.21, 38.13], [3.03, 4.15, 38.13], [4.44, 2.18, 38.14], [1.66, 4.14, 36.11], [0.27, 6.12, 36.11], [0.22, 2.18, 36.11], [1.63, 0.22, 36.12], [4.44, 2.17, 34.09], [3.05, 4.16, 34.09], [3.0, 0.22, 34.1], [4.47, 6.14, 34.1], [1.63, 0.21, 32.09], [0.24, 2.19, 32.07], [0.26, 6.13, 32.09], [1.67, 4.16, 32.08], [4.44, 6.11, 30.11], [3.02, 0.23, 30.06], [3.02, 4.15, 30.04], [4.43, 2.19, 30.08], [1.7, 4.13, 28.02], [0.27, 6.1, 28.14], [0.17, 2.22, 28.04], [1.64, 0.23, 28.07]], "relaxed_positions_A": [[4.06, 2.03, 7.7], [4.91, 6.39, 7.53], [0.68, 3.94, 8.17], [2.9, 3.82, 8.65], [3.66, 0.0, 8.41], [0.04, 2.31, 8.84], [0.36, 5.73, 8.85], [0.05, 0.49, 9.19], [2.01, 5.81, 9.78], [4.42, 2.89, 10.18], [1.8, 2.57, 10.06], [4.82, 5.99, 10.39], [3.38, 0.29, 11.07], [5.58, 0.07, 11.51], [5.56, 4.09, 11.65], [3.05, 6.15, 11.4], [3.07, 2.18, 11.47], [3.35, 4.31, 11.97], [4.87, 2.12, 12.66], [1.76, 6.57, 12.77], [4.55, 6.59, 13.0], [2.11, 2.11, 13.15], [0.61, 4.24, 13.89], [2.86, 3.97, 14.27], [2.83, 0.03, 14.27], [0.33, 2.19, 14.27], [0.36, 6.13, 14.27], [0.58, 0.3, 14.65], [2.14, 6.05, 15.39], [4.52, 2.65, 15.54], [1.73, 2.65, 15.78], [4.93, 6.05, 15.92], [3.37, 0.3, 16.66], [0.04, 0.03, 17.05], [0.07, 3.97, 17.05], [3.15, 6.13, 17.05], [3.13, 2.19, 17.05], [3.4, 4.24, 17.43], [4.9, 2.11, 18.17], [1.76, 6.59, 18.32], [4.55, 6.59, 18.56], [2.11, 2.11, 18.7], [0.61, 4.24, 19.44], [2.86, 3.97, 19.83], [2.83, 0.03, 19.83], [0.33, 2.19, 19.83], [0.36, 6.13, 19.83], [0.58, 0.3, 20.21], [2.14, 6.05, 20.95], [4.5, 2.63, 21.04], [1.73, 2.61, 21.37], [4.8, 6.02, 21.29], [3.41, 0.28, 22.37], [0.04, 0.11, 22.56], [0.06, 4.08, 22.49], [3.21, 6.11, 22.64], [3.13, 2.23, 22.66], [3.43, 4.2, 22.92], [5.03, 2.13, 23.52], [2.33, 6.18, 24.48], [4.9, 6.29, 23.75], [2.38, 2.16, 24.5], [0.78, 4.15, 24.94], [3.03, 4.17, 25.45], [3.03, 0.18, 25.62], [0.44, 2.17, 25.12], [0.43, 6.14, 25.2], [0.78, 0.24, 25.09], [4.78, 2.21, 26.55], [4.76, 6.15, 26.59], [1.84, 0.21, 48.49], [0.65, 2.17, 47.79], [0.68, 6.12, 47.8], [1.84, 4.14, 48.48], [4.47, 6.1, 46.2], [3.0, 0.2, 46.31], [3.02, 4.15, 46.33], [4.43, 2.17, 46.19], [1.69, 4.12, 44.23], [0.28, 6.1, 44.19], [0.24, 2.18, 44.18], [1.65, 0.2, 44.22], [4.44, 2.15, 42.19], [3.05, 4.13, 42.19], [3.0, 0.2, 42.19], [4.46, 6.11, 42.2], [1.63, 0.18, 40.17], [0.24, 2.17, 40.17], [0.24, 6.11, 40.17], [1.66, 4.15, 40.18], [4.47, 6.1, 38.15], [3.02, 0.21, 38.15], [3.02, 4.15, 38.16], [4.44, 2.19, 38.16], [1.66, 4.14, 36.13], [0.27, 6.13, 36.13], [0.22, 2.19, 36.14], [1.63, 0.22, 36.14], [4.44, 2.18, 34.11], [3.05, 4.16, 34.12], [3.0, 0.22, 34.12], [4.46, 6.14, 34.12], [1.63, 0.21, 32.1], [0.24, 2.19, 32.1], [0.25, 6.13, 32.11], [1.66, 4.16, 32.09], [4.44, 6.11, 30.12], [3.01, 0.23, 30.08], [3.01, 4.15, 30.05], [4.43, 2.19, 30.09], [1.67, 4.13, 28.01], [0.23, 6.11, 28.14], [0.13, 2.21, 28.04], [1.63, 0.23, 28.07]], "largest_force_eV_per_A": 0.052}, "notes_on_the_results": {"warnings": ["BiFeO₃'s bare levels, and so the dipole, are those of its partly filled plane, and may be far from a real surface's. So may the line-up, where the crystals hardly bond."]}, "run_times": ["structure search with the learned potential PET-MAD and D3 (114 atoms): 685 s on 16 vCPUs (AMD EPYC).", "r²SCAN+rVV10 potentials and edges of a bulk crystal in our DFT code, 2 runs (4 to 10 atoms): 7 to 40 s each on 16 vCPUs (AMD EPYC, Intel Xeon).", "HSE06 band edges of a bulk crystal in our DFT code, 2 runs (4 to 10 atoms): 9 to 28 s each on 16 vCPUs (AMD EPYC).", "r²SCAN+rVV10 relaxation of a slab in our DFT code, 7 runs (44 to 114 atoms): 47 to 2,801 s each on 16 vCPUs (AMD EPYC, Intel Xeon).", "r²SCAN+rVV10 single point of a slab in our DFT code, 7 runs (44 to 114 atoms): 31 to 403 s each on 16 vCPUs (AMD EPYC, Intel Xeon)."]}